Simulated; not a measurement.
{"formula": "Fr6Cl5", "space_group": "C2/m", "property": "Bader charges", "method": {"name": "r²SCAN+rVV10, with Bader's analysis of the density", "program": "our DFT code", "known_error": "In our tests on over 100 crystals, our DFT code's and VASP's mean charges of an element differed by 0.01 e in the median, and by about 0.3 e at most, in perchlorates, where our DFT code's match a calculation with all the electrons."}, "notes": ["A Bader charge is not an oxidation state: in a salt it's usually smaller, and in an alloy it also counts how the atoms share the space.", "Our own script averages the atoms' charges, and gives any maximum of the density on a bond between two like atoms of a non-metal or metalloid to those atoms.", "Electrons between the atoms, as in an electride, count as an atom's unless the density has a maximum there.", "The values leave out spin–orbit coupling.", "The remaining notes are on the crystal's structure and ground state.", "Nearly all the compounds of Fr from which the hull is built are copies of like elements' compounds, so a missing competing phase is likelier than usual.", "Without a U, r²SCAN+rVV10 can turn an insulating oxide or halide with moments into a metal.", "r²SCAN+rVV10 can give a metal moments that are too large, or that the real one lacks, and can choose the wrong order."], "caution": "The crystal's structure or ground state is in some doubt; see the notes after the results.", "values": {"mean_charges_e": {"Fr": 0.78, "Cl": -0.88}, "mean_basin_volumes_Å3": {"Fr": 50.8, "Cl": 40.3}, "electrons_outside_the_atoms_per_formula_unit": 0.28}, "structure": {"cell": {"a": 8.698, "b": 15.055, "c": 8.691, "beta": 109.46}, "sites": [["Fr", "4i", 0.248, 0, 0.7515], ["Fr", "8j", 0.2483, 0.1679, 0.2488], ["Cl", "2a", 0, 0, 0], ["Cl", "4g", 0, 0.3337, 0], ["Cl", "4h", 0, 0.1667, 0.5]], "relaxed_in": "r²SCAN+rVV10", "starting_structure": "a guess, made by putting other elements into another crystal's structure, with its cell estimated from like compounds, by learned potentials and a fit to DFT's volumes"}, "ground_state": {"method": "r²SCAN+rVV10", "program": "our DFT code", "energy_above_hull_meV_per_atom": 63, "magnetic_order": "ferromagnetic", "kind_of_order_is_decided_in_this_method": false}, "notes_on_the_results": {"notes": ["The density has maxima away from the nuclei, whose 0.28 electrons per formula unit belong to no atom.", "The basins leave out 6% of the cell, where the density is under 0.001 electrons per bohr³ or belongs to no atom.", "The remaining notes are on the crystal's structure and ground state.", "The magnetic order is undecided, since a rougher run with opposed spins, which are slight within the atomic spheres, ended near or below parallel spins and wasn't followed up."]}, "run_times": {"this_property": ["Our DFT code, r²SCAN+rVV10 single point with Bader charges (11 atoms, 192 k-points, spin-polarised): 99 s on 16 vCPUs (Intel Xeon)."]}}